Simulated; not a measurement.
{"formula": "Rb2OsF8", "space_group": "Imm2", "property": "magnetic ground state among collinear orders", "method": {"name": "r²SCAN", "program": "dft", "known_error": "On insulators without a U in our tests, it told rightly whether a magnet has a net moment or is an antiferromagnet in 124 of 135, missed measured ordered moments by 0.4 μB on average, and gave an order to 9 of 22 that really have none. Its competing phases and elements may have used any of our builds. Put on one zero, their energies agreed within 0.13 meV per atom in nine of ten, but about one magnetic run in fifty ended in another state."}, "notes": ["The values leave out spin–orbit coupling.", "The gap of a halide in r²SCAN is typically 25 to 35% too narrow, by our tests.", "With spin–orbit coupling a gap in r²SCAN is usually too narrow, so it needn't be nearer the real one than the gap without."], "structure": {"cell": {"a": 6.006, "b": 11.999, "c": 5.142}, "sites": [["Rb", "4d", 0, 0.3247, 0], ["Os", "2a", 0, 0, 0.1041], ["F", "4c", 0.2727, 0, 0.2979], ["F", "4d", 0, 0.1372, 0.3111], ["F", "8e", 0.1942, 0.0988, 0.9093]], "relaxed_in": "r²SCAN", "starting_structure": "a guess, made by putting other elements into another crystal's structure, and relaxing or resizing it with learned potentials"}, "values": {"magnetic_order": "none", "kind_of_order_is_decided_in_this_method": true, "net_moment_μB_per_formula_unit": 0.0}, "ground_state": {"method": "r²SCAN", "program": "dft", "energy_above_hull_meV_per_atom": 2}, "notes_on_the_results": {"notes": ["No moments survive from a start with parallel spins."]}}